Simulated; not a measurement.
{"formula": "YTi2Zn9", "space_group": "R-3m", "property": "Bader charges", "method": {"name": "r²SCAN, with Bader's analysis of the density", "program": "our DFT code", "known_error": "In our tests on over 100 crystals, our DFT code's and VASP's mean charges of an element differed by 0.01 e in the median, and by about 0.3 e at most, in perchlorates, where our DFT code's match a calculation with all the electrons."}, "notes": ["Sites are numbered by element in the order of the structure's list, and are given only where an element's atoms differ by 0.05 e or more.", "A Bader charge is not an oxidation state: in a salt it's usually smaller, and in an alloy it also counts how the atoms share the space.", "Our own script averages the atoms' charges, and gives any maximum of the density on a bond between two like atoms of a non-metal or metalloid to those atoms.", "Electrons between the atoms, as in an electride, count as an atom's unless the density has a maximum there.", "The remaining notes are on the crystal's structure and ground state.", "r²SCAN can give a metal moments that are too large, or that the real one lacks, and can choose the wrong order."], "structure": {"cell": {"a": 5.124, "c": 24.708}, "sites": [["Y", "3a", 0, 0, 0], ["Ti", "6c", 0, 0, 0.1474], ["Zn", "3b", 0, 0, 0.5], ["Zn", "6c", 0, 0, 0.3349], ["Zn", "18h", 0.1632, 0.8368, 0.2471]], "relaxed_in": "r²SCAN", "starting_structure": "a guess, made by putting other elements into a known structure and scaling its cell"}, "values": {"mean_charges_e": {"Y": 1.62, "Ti": 1.14, "Zn": -0.43}, "charges_of_unlike_sites_e": {"Zn1": -0.44, "Zn2": -0.36, "Zn3": -0.46}, "mean_basin_volumes_Å3": {"Y": 15.9, "Ti": 13.2, "Zn": 16.1}}, "ground_state": {"method": "r²SCAN", "program": "our DFT code", "energy_above_hull_meV_per_atom": 12, "magnetic_order": "ferromagnetic"}, "run_times": {"this_property": ["Our DFT code, r²SCAN single point with Bader charges (12 atoms, 512 k-points, spin-polarised): 32 s on 16 vCPUs (AMD EPYC)."]}}